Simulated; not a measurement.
{"material": "C2/c Ta₂O₅(100) on P-3m1 SbTe(0001)", "family": "junctions of semiconductors and insulators", "design": {"substrate": "SbTe", "film": "Ta2O5", "fit": 1}, "method": "Our DFT code. r²SCAN+rVV10 with PAW at 480 eV and a dipole correction, on two stoichiometric slabs that meet at one interface, in vacuum. A metal's slab is about 12 Å thick, and another's about 18 to 22 Å, or less in the densest crystals. The learned potential PET-MAD, with D3, thins the strained film, relaxes each slab's far face, and searches the placings of a few stored endings. It moves a magnetic metal, and some other magnets, only as a whole, and those thin as a usual metal does. For up to three pairs of endings, DFT then relaxes up to 6 Å on each side of the interface, with the rest of the film rigid, and the same atoms of each slab alone. The values are those of the pair with the highest work of separation less the cost of its two cuts, which is the potential's less what the bare slabs gain in DFT. Band edges are the unstrained bulk crystals' in HSE06, plus spin–orbit shifts from r²SCAN in VASP where an element is as heavy as Cu (in a magnet, only with Se, Br, Te or I). They are lined up by the atoms' potentials in each slab's middle, and followed to the interface along any field there. Where a metal's carriers enter r²SCAN's own bands, they are read just behind the relaxed atoms. The crystals were relaxed once beforehand in VASP's r²SCAN+rVV10, and PET-MAD ranked their faces.", "check_against_measurements": {"summary": "The valence offsets were compared with published measurements on 103 pairs, whatever face was measured, and the conduction offsets on 40, many of them derived from measured gaps. They were 0.91 and 0.93 eV off (root mean square). Half of the valence offsets were within 0.38 eV, but 19 missed by over 1 eV, and the worst by 3.9 eV. Sorted afterwards, those with a face that is said to be made neutral by a partly filled plane, or with a warning of a field, did no better than predicting no change, and those with a gap of over 6 eV were about 1.2 eV off. The work and the dipole are unchecked. About a fifth of the library was added after this comparison: most of its magnets, ordered alloys and semimetals, every crystal of over 24 atoms, and those with Pr, Nd or a noble gas.", "properties": {"valence offset": {"bar": "missed, with a mean error in a change of 0.92 eV, against a bar of 0.35 and 1.76 for predicting no change", "least_change_taken_as_resolved": "0.95 eV"}, "conduction offset": {"bar": "missed, with a mean error in a change of 0.70 eV, against a bar of 0.35 and 1.42 for predicting no change", "least_change_taken_as_resolved": "0.95 eV"}}}, "known_limit": "Our DFT code often warns that a k-mesh, which is shifted off Γ, lacks the crystal's symmetry. For 107 bulk crystals with that warning, the HSE06 gaps were within 0.1 eV of VASP's. Its effect on the slabs is untested.", "no_result": "The band edges of bulk SbTe couldn't be calculated, so no DFT was run on the interface. The electrons did not reach self-consistency.", "run_times": ["r²SCAN+rVV10 potentials and edges of a bulk crystal in our DFT code, 2 runs (12 to 14 atoms): 6 to 9 s each on 16 vCPUs (AMD EPYC, Intel Xeon).", "HSE06 band edges of a bulk crystal in our DFT code, 2 runs (12 to 14 atoms): 10 to 38 s each on 16 vCPUs (AMD EPYC).", "structure search with the learned potential PET-MAD and D3 (252 atoms): 878 s on 16 vCPUs (Intel Xeon)."]}